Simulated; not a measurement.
{"reaction": "CH3CH2SH + Si(CH3)(OSiH3)3 → CH4 + Si(OSiH3)3(SCH2CH3)", "site": "Si(CH3)(OSiH3)3 stands for a methyl. The surface is a low-k SiOCH.", "what": "Exchange. It breaks H–S and Si–C, and makes H–C and Si–S.", "about": "In area-selective deposition, unwanted growth often starts at a few sites or flaws of the surface that should stay bare. This is one first reaction at such a site, of a precursor, a fragment of one, an inhibitor, a co-reactant or a by-product. The second reactant is a small molecule that stands for one site of a surface, and its other groups only cap the bonds that would go on into the solid. It's free in the gas, so it lacks the solid's stiffness, crowding and neighbouring sites, and a cap that bends round and binds can set a value or a trend. Each molecule is taken as a monomer, though some dimerise, as many of Al's do. The entropies and rates are those of two free molecules, so they don't give a chance of sticking to a surface. The reaction was listed by rule, so the same pair may react faster in another way, and its molecules may never have been made. A complex may be held by a cap, and needn't be the lowest. Formulas show which atoms were joined at the start, and no multiple bonds.", "method": {"program": "PySCF 2.15.1, in Gaussian basis sets with density fitting. Elements beyond Kr have scalar-relativistic core potentials, and lighter ones no relativity.", "search": "The learned potential OrbMol-v2 searched each molecule's shapes, conformers and spins. It sought the path from random guesses with the bonds half made, and by drawing the free molecules together, and followed each saddle down on both sides. Isomers of one complex are taken to interconvert freely.", "structures": "The lowest few forms of each molecule and the lowest path's saddles were relaxed in ωB97X-D3(BJ), in def2-TZVP with def2-SVP on C and H. So were that path's intermediates, and the reactants' complex and the deepest one where the potential binds them by over 34 kJ/mol, in one whole spin. That functional also gave the harmonic vibrations (by finite differences), the dipoles, the Mayer bond orders and the Hirshfeld charges, whose free atoms are spherical, spin-restricted Hartree–Fock ones.", "energies": "Single points on those structures in def2-TZVPD, with no counterpoise correction. ωB97M-V is the main method, and each molecule has the spin that is lowest in it. Open shells are unrestricted, and so is a singlet saddle, pair's complex or molecule with a partly filled d shell, where ωB97X-D3(BJ) finds that lower. Those states were tested for stability only in that functional, from which the others start. The d⁰ molecules of Cr, Ru and Os were tested too, unless a doubt says otherwise, but are taken as open shells only where all four functionals prefer that by 8 kJ/mol or more, since exact exchange favours it. Other singlet molecules are restricted and untested. r²SCAN has no exact exchange, and usually puts barriers too low. Spin–orbit coupling is left out, but for the levels of free O, OH and halogen atoms, which are from separate first-order PBE0 runs in our DFT code.", "thermal_terms": "Ideal gases at 1 bar, of rigid rotors with unscaled harmonic vibrations, each in one conformer. The entropy of modes under about 100 cm⁻¹ is damped by Grimme's formula. All the methods share these terms.", "rates": "Transition-state theory from the free reactants over each saddle, with Eckart's tunnelling. That is in series with their meeting, as hard spheres 5 Å across, and with the products' parting, by detailed balance with such a meeting (or for a single product, with its falling apart at kT/h). They're forward rates, in the limit of high pressure, with any complex in a steady state. An error of 10 kJ/mol changes one eightfold at 300 °C. The shared entropies' error can be tenfold too, and isn't in the spread."}, "known_errors": ["Against measurements on small molecules, ωB97M-V missed three of our five marks. Its reaction enthalpies are off by 7 kJ/mol on average (8%) in 27 cases with no transition metal, which passed, and by 20 (24%) in 14 with one, which missed. Its 16 rates of abstraction are off threefold on average, which passed. Its 12 other rates are off twentyfold, and their changes between like cases by 106%, which missed. The worst are its only two of transition metals: Ti(NMe2)4 with NH3 is ten million times too slow, for no known reason, and Fe(CO)4 with H2, which changes spin, 20,000 times too fast. Its 20 activation energies are off by 7 kJ/mol (42%), which missed. In that order CCSD(T), which lacks that Ti case, is off by 6%, 16%, elevenfold, eightfold and 21%. Four more cases have no calculated rate. Nearly all the rates are of silanes and germanes, and none is of Mo, W, Ru, Rh or Ir, nor of an exchange between centres, a silylation, an addition to an oxo or a transfer of O.", "In 47 random cases with a rate, most of them small, a separate search from other random starts gave one over ten times higher in 1 (2%), by 300,000 times, and over ten times lower in 2.", "DFT refines only the potential's lowest saddle for a stage, unless that fails. ", "No site's model was checked against a measurement on a surface. So a small difference between two sites may be chance."], "molecules": {"CH3CH2SH": {"spin": "singlet", "reacting_bonds": ["H–S 1.34 Å, order 0.97"], "dipole_D": 1.69, "symmetry_number": 1}, "Si(CH3)(OSiH3)3": {"spin": "singlet", "reacting_bonds": ["Si–C 1.84 Å, order 1.22"], "charges_e": ["Si +0.57"], "dipole_D": 0.15, "symmetry_number": 3}, "CH4": {"spin": "singlet", "reacting_bonds": ["H–C 1.10 Å, order 1.00"], "dipole_D": 0.0, "symmetry_number": 12}, "Si(OSiH3)3(SCH2CH3)": {"spin": "singlet", "reacting_bonds": ["Si–S 2.11 Å, order 1.16"], "charges_e": ["Si +0.52"], "dipole_D": 1.53, "symmetry_number": 1}}, "reaction_enthalpy_at_298_K_kJ_mol": {"ωB97M-V": -51.6, "PW6B95-D3(BJ)": -56.2, "PBE0-D3(BJ)": -55.7, "r²SCAN-D4": -57.0, "range": "5.4 kJ/mol, 10% of their mean size", "signs": "agree"}, "of_which_zero_point_kJ_mol": 3.2, "reaction_entropy_at_298_K_J_mol_K": -36.7, "ωB97M-V_reaction_free_energy_at_1_bar_kJ_mol": {"100 °C": -37.0, "200 °C": -32.0, "300 °C": -26.6, "400 °C": -21.0}, "paths": [{"whole_spin": "singlet", "tries": 224, "path": "The lowest found. A lower one may exist.", "stages": [{"saddle_between": "the reactants' complex and the products' complex, by descents on the potential, whose saddle is like this one", "imaginary_mode_cm-1": "1111i", "enthalpy_over_the_free_reactants_at_298_K_kJ_mol": {"ωB97M-V": 226.7, "PW6B95-D3(BJ)": 216.7, "PBE0-D3(BJ)": 204.2, "r²SCAN-D4": 201.8, "range": "24.9 kJ/mol, 12% of their mean size", "signs": "agree"}, "of_which_zero_point_kJ_mol": 0.7, "entropy_at_298_K_J_mol_K": -207.8, "parting": ["H–S 1.74 Å, order 0.38", "Si–C 2.11 Å, order 0.65"], "forming": ["H–C 1.32 Å, order 0.41", "Si–S 2.44 Å, order 0.67"], "other_bonds_between_the_two": ["H–Si 1.78 Å, order 0.19"], "charge_on_the_first_reactants_atoms_e": 0.0, "structure_Å": "C 0.00 0.00 0.00; H 0.10 -0.45 1.00; H -0.73 -0.60 -0.56; H 0.97 -0.09 -0.52; C -0.46 1.45 0.09; H -0.53 1.90 -0.92; H -1.45 1.51 0.55; S 0.61 2.52 1.09; H 2.06 1.57 1.16; C 3.24 0.96 1.10; H 3.52 0.31 0.26; H 2.72 0.33 1.85; H 4.11 1.40 1.58; Si 2.73 2.62 -0.11; O 1.90 2.30 -1.48; Si 2.51 1.88 -2.95; H 1.34 1.68 -3.84; H 3.27 0.61 -2.86; H 3.37 2.95 -3.52; O 4.26 2.46 -0.77; Si 5.58 3.42 -0.60; H 6.67 2.81 -1.40; H 5.32 4.80 -1.09; H 6.01 3.48 0.83; O 2.97 4.06 0.61; Si 2.08 5.38 1.07; H 3.04 6.51 1.09; H 1.52 5.19 2.43; H 1.01 5.66 0.09"}]}], "rates": {"°C": [100, 200, 300, 400], "log10_rate_constant_cm3_per_molecule_and_s": {"ωB97M-V": [-48.6, -41.9, -37.4, -34.2], "PW6B95-D3(BJ)": [-47.2, -40.7, -36.5, -33.4], "PBE0-D3(BJ)": [-45.5, -39.4, -35.3, -32.4], "r²SCAN-D4": [-45.1, -39.1, -35.1, -32.3], "range": [3.5, 2.8, 2.3, 1.9]}, "ωB97M-V_log10_chance_per_collision": [-39.1, -32.4, -28.0, -24.8], "ωB97M-V_limited_at_300_°C_by": "a saddle", "ωB97M-V_tunnelling_factor_at_the_highest_saddle": [2.5, 1.7, 1.4, 1.3]}, "run_times": ["search over shapes, conformers and spins, with the learned potential OrbMol-v2, 4 runs (5 to 24 atoms): 9 to 166 s each on 4 vCPUs (AMD EPYC, Intel Xeon).", "ωB97X-D3(BJ) relaxations and vibrations, and single points in four functionals, in PySCF, 2 runs (5 to 9 atoms): 15 to 141 s each on 4 vCPUs (AMD EPYC).", "ωB97X-D3(BJ) relaxations and vibrations, and single points in four functionals, in PySCF, 2 runs (20 to 24 atoms): 697 to 1,953 s each on 16 vCPUs (AMD EPYC, Intel Xeon).", "search for a reaction's path, with the learned potential OrbMol-v2, 2 runs (29 atoms): 679 to 1,173 s each on 16 vCPUs (AMD EPYC, Intel Xeon).", "ωB97X-D3(BJ) saddle search and vibrations, and single points in four functionals, in PySCF (29 atoms): 4,128 s on 16 vCPUs (AMD EPYC)."]}